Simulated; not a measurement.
{"series": "Selective deposition: each precursor on a layer of EtOH [ethanol] on Cu₂O(100) with 5.6 bridging OH per nm² (a model of copper's native oxide)", "what_changes": "the precursor", "about": "These values are gathered from the members' own records, and the series may have further members that aren't given here. A pair of members is compared in the methods that have both. The methods disagree on it if two put it in opposite orders, each by more than any stated margin, and it's otherwise too close to tell if one is within that margin. Signs are counted likewise. A percentage is null where the mean size is within the margin. Agreement between methods doesn't show that they're right.", "quantities": [{"quantity": "the whole precursor's adsorption energy on the full layer, in eV", "methods_and_checks": ["Plane-wave PAW DFT on slabs in the DFT code. Learned potentials proposed the structures, r²SCAN+rVV10 converged them, and any other method is a single point on those. Energies have no zero-point terms. Each member has the fastest of its searched reactions, by transition-state theory at 250 °C and 10 Pa, so the sort can change along the series. A product can fall back until its by-product leaves, or until a further step uses it up, which is assumed to take a second. An H atom that splits off an arriving molecule on a metal is assumed not to return. The layer is one packing in a small periodic cell, on an ideal slab, and a missing molecule repeats in every cell. A real layer has a range of gaps, and boundaries and dirt, and can spread aside to make room. A co-reactant can also change it, as by hydrolysing a silane's remaining ligands. So these numbers don't say whether a real film grows. No barrier in a layer has been checked against a measurement. Forty cases on layers were searched again, from another seed and with twice the effort. In r²SCAN+rVV10, 76 bound states moved by 0.06 eV on average (5% of the binding), and three were lower by 0.2 to 0.9 eV. 126 reactions' tops moved by 0.15 eV (13% of their mean distance from the gas's level): 12 were lower by 0.2 to 1.3 eV, and 14 higher by 0.2 to 1.0. So the fastest rate at 250 °C moved over a hundredfold on 17 of 75 faces. Both searches share their potentials and their rules for sites, and can miss the same path. These are calculated steps on ideal slabs, and no forecast of whether or where a film grows, even where the methods agree. A rule that we built on such steps called 22 of 50 published cases of selective deposition rightly (44%), where always saying “no selectivity” gets 25."], "members": [{"member": "Hf(NMe₂)₄ [tetrakis(dimethylamido)hafnium]", "r²SCAN+rVV10": -0.59, "rev-vdW-DF2": -0.52, "optB88-vdW": -0.79, "HSE06-D3(BJ)": -0.65}, {"member": "HfCl₄ [hafnium tetrachloride]", "r²SCAN+rVV10": -0.36, "rev-vdW-DF2": -0.3, "optB88-vdW": -0.46, "HSE06-D3(BJ)": -0.45}, {"member": "MoCl₅ [molybdenum pentachloride]", "note": "It's held by a transfer of charge, with no bond, and so this depends on its coverage.", "r²SCAN+rVV10": -1.11, "rev-vdW-DF2": -0.85, "optB88-vdW": -1.08, "HSE06-D3(BJ)": -0.8}]}, {"quantity": "the energy of the fastest reaction's top on the full layer, from the reactants, in eV"}, {"quantity": "the whole precursor's adsorption energy on the layer with one molecule missing, in eV", "methods_and_checks": ["Plane-wave PAW DFT on slabs in the DFT code. Learned potentials proposed the structures, r²SCAN+rVV10 converged them, and any other method is a single point on those. Energies have no zero-point terms. Each member has the fastest of its searched reactions, by transition-state theory at 250 °C and 10 Pa, so the sort can change along the series. A product can fall back until its by-product leaves, or until a further step uses it up, which is assumed to take a second. An H atom that splits off an arriving molecule on a metal is assumed not to return. The layer is one packing in a small periodic cell, on an ideal slab, and a missing molecule repeats in every cell. A real layer has a range of gaps, and boundaries and dirt, and can spread aside to make room. A co-reactant can also change it, as by hydrolysing a silane's remaining ligands. So these numbers don't say whether a real film grows. No barrier in a layer has been checked against a measurement. Forty cases on layers were searched again, from another seed and with twice the effort. In r²SCAN+rVV10, 76 bound states moved by 0.06 eV on average (5% of the binding), and three were lower by 0.2 to 0.9 eV. 126 reactions' tops moved by 0.15 eV (13% of their mean distance from the gas's level): 12 were lower by 0.2 to 1.3 eV, and 14 higher by 0.2 to 1.0. So the fastest rate at 250 °C moved over a hundredfold on 17 of 75 faces. Both searches share their potentials and their rules for sites, and can miss the same path. These are calculated steps on ideal slabs, and no forecast of whether or where a film grows, even where the methods agree. A rule that we built on such steps called 22 of 50 published cases of selective deposition rightly (44%), where always saying “no selectivity” gets 25."], "members": [{"member": "Hf(NMe₂)₄ [tetrakis(dimethylamido)hafnium]", "r²SCAN+rVV10": -0.68, "rev-vdW-DF2": -0.56, "optB88-vdW": -0.86, "HSE06-D3(BJ)": -0.73}, {"member": "HfCl₄ [hafnium tetrachloride]", "r²SCAN+rVV10": -1.01, "rev-vdW-DF2": -0.65, "optB88-vdW": -0.9, "HSE06-D3(BJ)": -1.1}, {"member": "MoCl₅ [molybdenum pentachloride]", "r²SCAN+rVV10": -1.93, "rev-vdW-DF2": -1.1, "optB88-vdW": -1.41, "HSE06-D3(BJ)": -1.79}]}, {"quantity": "the energy of the fastest reaction's top on the layer with one molecule missing, from the reactants, in eV"}]}